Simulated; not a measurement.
{"material": "Pmn2₁ Cu₂ZnSiS₄(110) on Ibam SiSe₂(100)", "family": "junctions of semiconductors and insulators", "design": {"substrate": "SiSe2", "film": "Cu2ZnSiS4", "fit": 1}, "method": "One abrupt interface between two stoichiometric slabs in vacuum, at 0 K, with the film strained to the substrate. Indices are on the axes of each space group's standard setting. Each crystal was relaxed beforehand in r²SCAN+rVV10 in VASP. The learned potential PET-MAD ranked its faces and endings, and with D3 chose the arrangement, and but for magnetic metals and some other magnets set the film's thinning and inner displacements and each slab's far face, which DFT holds as they are. r²SCAN+rVV10 in our DFT code (PAW, 480 eV, dipole correction) relaxed up to 6 Å on each side of the interface, and the same atoms of each slab alone, for up to three pairs of endings. The values are those of the pair with the highest work of separation less the cost of its two cuts, which is the potential's less what the bare slabs gain in DFT. Band edges are those of the unstrained bulk crystals in HSE06, plus any spin–orbit shift from r²SCAN in VASP, lined up by the atoms' potentials in each slab's middle, and followed to the interface along any field there.", "check_against_measurements": {"summary": "The valence offsets were compared with published measurements on 103 pairs, whatever face was measured, and the conduction offsets on 40, many of them derived from measured gaps. They were 0.91 and 0.93 eV off (root mean square). Half of the valence offsets were within 0.38 eV, but 19 missed by over 1 eV, and the worst by 3.9 eV. Sorted afterwards, those with a face that is said to be made neutral by a partly filled plane, or with a warning of a field, did no better than predicting no change, and those with a gap of over 6 eV were about 1.2 eV off. The work and the dipole are unchecked. About a fifth of the library was added after this comparison: most of its magnets, ordered alloys and semimetals, every crystal of over 24 atoms, and those with Pr, Nd or a noble gas.", "properties": {"valence offset": {"bar": "missed, with a mean error in a change of 0.92 eV, against a bar of 0.35 and 1.76 for predicting no change", "least_change_taken_as_resolved": "0.95 eV"}, "conduction offset": {"bar": "missed, with a mean error in a change of 0.70 eV, against a bar of 0.35 and 1.42 for predicting no change", "least_change_taken_as_resolved": "0.95 eV"}}}, "known_limit": "Our DFT code often warns that a k-mesh, which is shifted off Γ, lacks the crystal's symmetry. For 107 bulk crystals with that warning, the HSE06 gaps were within 0.1 eV of VASP's. Its effect on the slabs is untested.", "warnings": ["Nothing tests how far the two crystals would react in time, or whether this interface could be grown. Other faces, endings or oxygen contents can give very different values."], "substrate": {"formula": "SiSe2", "space_group": "Ibam", "lattice_lengths_A": [6.008, 9.642, 5.851], "face": "(100)", "cells_in_the_ending": 1, "outer_planes_before_relaxing": "Se₂, Si₂ at 1.3 Å, Se₂ at 2.6 Å", "on_the_relaxed_bare_face": "each element's outermost atom lies at a depth of 0.0 Å for Se and 1.3 Å for Si", "hse06_gap_eV": 2.66, "r2scan_rvv10_gap_without_spin_orbit_coupling_eV": 2.04, "spin_orbit_coupling_included": true, "bare_ionisation_energy_eV": 6.21, "bare_electron_affinity_eV": 3.55}, "film": {"formula": "Cu2ZnSiS4", "space_group": "Pmn2_1", "lattice_lengths_A": [7.283, 6.384, 6.099], "face": "(110)", "cells_in_the_ending": 1, "outer_planes_before_relaxing": "ZnS, CuS at 0.4 Å, CuS at 1.1 Å, SiS at 1.6 Å", "on_the_relaxed_bare_face": "each element's outermost atom lies at a depth of 0.0 Å for S, 0.7 Å for Zn, 0.9 Å for Cu and 1.6 Å for Si", "note": "The lattice lengths are the unstrained crystal's, and the bare levels the strained film's.", "hse06_gap_eV": 2.7, "r2scan_rvv10_gap_without_spin_orbit_coupling_eV": 1.81, "spin_orbit_coupling_included": true, "bare_ionisation_energy_eV": 5.65, "bare_electron_affinity_eV": 2.95}, "fit": "1 cell of Cu₂ZnSiS₄(110) on 1 of SiSe₂(100), with [001] along [001], in 56.4 Å² and 100 atoms; the film is strained by −0.4% and −4.1% in the plane and +1.9% along its normal", "values": {"valence_offset_eV": 0.9, "conduction_offset_eV": 0.94, "work_of_separation_J_per_m2": 0.32, "shortest_distance_across_A": 2.56, "interface_dipole_eV": 0.34, "alignment": "staggered (type II), with the lower conduction edge in SiSe₂ and the higher valence edge in Cu₂ZnSiS₄"}, "standard_errors": {}, "definitions": {"valence_offset_eV": "The film's valence edge less the substrate's.", "conduction_offset_eV": "The film's conduction edge less the substrate's.", "work_of_separation_J_per_m2": "The energy to part the interface into two relaxed slabs, with the film still strained.", "shortest_distance_across_A": "The shortest distance between an atom of the substrate and one of the film.", "interface_dipole_eV": "How far joining raises the film's levels against the substrate's, from where a common vacuum level puts them."}, "search": ["the learned potential PET-MAD, with D3's dispersion, relaxed 32 placings, and has a work of separation of 0.37 J/m² for this one", "SiSe₂ ends, before relaxing and in one cell of its face, in Se₂, Si₂ at 1.3 Å, Se₂ at 2.6 Å", "Cu₂ZnSiS₄ ends, before relaxing and in one cell of its face, in ZnS, CuS at 0.4 Å, CuS at 1.1 Å, SiS at 1.6 Å"], "other_endings": [], "bonding": "shortest distance across 2.56 Å (Cu–Se, the film's atom first); contacts within 1.17 times their covalent radii and 0.7 Å of both atoms' shortest: Cu–Se 3.5 per nm² at 2.56–2.61 Å", "structure": {"cell_A": [[5.851, 0.0, 0.0], [0.0, 9.642, 0.0], [0.0, 0.0, 51.2]], "symbols": "Se Se Si Si Se Se Se Se Si Si Se Se Se Se Si Si Se Se Se Se Si Si Se Se Se Se Si Si Se Se Se Se Si Si Se Se Zn S Cu S Cu S Si S S Si S Cu S Cu S Zn Zn S Cu S Cu S Si S S Si S Cu S Cu S Zn Zn S Cu S Cu S Si S S Si S Cu S Cu S Zn Zn S Cu S Cu S Si S S Si S Cu S Cu S Zn", "substrate_atoms": 36, "positions_from_the_learned_potential_A": [[0.01, 3.61, 6.88], [2.93, 6.03, 6.9], [4.4, 4.81, 8.15], [1.47, 4.81, 8.15], [0.01, 6.03, 9.41], [2.94, 3.58, 9.4], [2.92, 8.45, 9.95], [5.85, 1.19, 9.95], [1.46, 0.0, 11.23], [4.39, 9.64, 11.23], [2.93, 1.2, 12.51], [0.0, 8.45, 12.51], [0.0, 3.62, 12.95], [2.93, 6.02, 12.95], [4.39, 4.82, 14.23], [1.46, 4.82, 14.23], [0.0, 6.02, 15.51], [2.93, 3.62, 15.51], [2.93, 8.45, 15.95], [0.0, 1.2, 15.95], [1.46, 0.0, 17.23], [4.39, 0.0, 17.23], [2.93, 1.2, 18.52], [0.0, 8.45, 18.52], [0.0, 3.62, 18.95], [2.93, 6.02, 18.95], [4.39, 4.82, 20.23], [1.46, 4.83, 20.23], [5.85, 6.01, 21.52], [2.92, 3.67, 21.55], [2.89, 8.47, 21.89], [5.8, 1.31, 22.01], [1.44, 0.03, 23.16], [4.35, 0.0, 23.18], [2.89, 1.22, 24.46], [5.83, 8.35, 24.32], [4.92, 3.17, 43.63], [2.83, 3.63, 44.32], [2.09, 1.79, 43.33], [0.0, 1.12, 43.74], [4.8, 6.86, 42.5], [2.78, 6.9, 43.26], [2.24, 4.95, 42.74], [0.1, 4.97, 42.73], [3.09, 0.57, 41.8], [5.21, 0.64, 41.77], [0.09, 8.33, 41.35], [2.36, 8.08, 41.41], [2.89, 4.29, 40.76], [5.14, 4.18, 40.75], [5.83, 2.05, 40.29], [2.29, 2.08, 40.25], [5.2, 7.62, 39.26], [2.92, 7.68, 39.26], [2.22, 5.55, 38.97], [5.85, 5.43, 38.9], [5.15, 1.4, 38.23], [2.92, 1.36, 38.09], [2.26, 9.0, 37.73], [0.14, 9.03, 37.68], [3.06, 4.81, 37.01], [5.18, 4.84, 36.96], [5.84, 2.84, 36.6], [2.22, 2.79, 36.47], [2.92, 8.41, 35.79], [5.15, 8.29, 35.72], [5.83, 6.16, 35.42], [2.27, 6.2, 35.36], [5.2, 2.19, 34.43], [2.91, 2.23, 34.38], [2.22, 0.1, 34.07], [5.85, 9.62, 34.01], [5.15, 5.59, 33.33], [2.92, 5.55, 33.2], [2.26, 3.55, 32.84], [0.14, 3.58, 32.79], [3.06, 9.0, 32.11], [5.18, 9.02, 32.06], [5.84, 7.03, 31.7], [2.22, 6.98, 31.57], [2.92, 3.0, 30.89], [5.16, 2.84, 30.81], [5.85, 0.7, 30.53], [2.29, 0.79, 30.5], [5.22, 6.34, 29.55], [2.92, 6.41, 29.51], [2.22, 4.3, 29.1], [5.83, 4.15, 29.06], [5.23, 0.25, 28.4], [2.97, 0.1, 28.39], [2.27, 7.77, 28.0], [0.15, 7.79, 27.97], [3.04, 3.47, 27.18], [5.19, 3.5, 27.09], [5.72, 1.53, 26.62], [2.05, 1.46, 26.88], [2.89, 7.24, 26.02], [5.07, 6.74, 26.23], [5.76, 4.75, 25.46], [2.02, 5.17, 26.11]], "relaxed_positions_A": [[0.01, 3.61, 6.88], [2.93, 6.03, 6.9], [4.4, 4.81, 8.15], [1.47, 4.81, 8.15], [0.01, 6.03, 9.41], [2.94, 3.58, 9.4], [2.92, 8.45, 9.95], [5.85, 1.19, 9.95], [1.46, 0.0, 11.23], [4.39, 9.64, 11.23], [2.93, 1.2, 12.51], [0.0, 8.45, 12.51], [0.0, 3.62, 12.95], [2.93, 6.02, 12.95], [4.39, 4.82, 14.23], [1.46, 4.82, 14.23], [0.0, 6.02, 15.51], [2.93, 3.62, 15.51], [2.93, 8.45, 15.95], [0.0, 1.2, 15.95], [1.46, 0.0, 17.23], [4.39, 0.0, 17.23], [2.93, 1.2, 18.52], [0.0, 8.45, 18.52], [0.0, 3.62, 18.95], [2.93, 6.02, 18.95], [4.39, 4.82, 20.24], [1.46, 4.83, 20.24], [5.85, 6.02, 21.52], [2.92, 3.66, 21.55], [2.9, 8.47, 21.89], [5.81, 1.31, 21.99], [1.44, 0.04, 23.16], [4.36, 0.01, 23.19], [2.89, 1.24, 24.45], [5.84, 8.36, 24.33], [4.92, 3.18, 43.63], [2.83, 3.63, 44.33], [2.09, 1.8, 43.34], [0.0, 1.13, 43.75], [4.81, 6.87, 42.51], [2.78, 6.9, 43.27], [2.24, 4.95, 42.74], [0.1, 4.97, 42.73], [3.09, 0.57, 41.81], [5.22, 0.64, 41.78], [0.1, 8.33, 41.35], [2.36, 8.08, 41.41], [2.89, 4.29, 40.76], [5.14, 4.18, 40.76], [5.83, 2.05, 40.29], [2.29, 2.08, 40.26], [5.21, 7.62, 39.27], [2.92, 7.68, 39.26], [2.23, 5.56, 38.97], [5.85, 5.43, 38.91], [5.15, 1.41, 38.23], [2.92, 1.36, 38.1], [2.26, 9.01, 37.74], [0.14, 9.03, 37.68], [3.07, 4.82, 37.01], [5.18, 4.84, 36.96], [5.84, 2.84, 36.6], [2.23, 2.8, 36.47], [2.93, 8.42, 35.79], [5.16, 8.29, 35.73], [5.83, 6.16, 35.42], [2.28, 6.21, 35.37], [5.21, 2.2, 34.44], [2.91, 2.24, 34.38], [2.23, 0.1, 34.08], [5.85, 9.62, 34.02], [5.15, 5.6, 33.34], [2.92, 5.55, 33.21], [2.26, 3.56, 32.84], [0.14, 3.58, 32.79], [3.07, 9.01, 32.12], [5.18, 9.03, 32.07], [5.84, 7.03, 31.71], [2.23, 6.99, 31.58], [2.93, 2.99, 30.89], [5.16, 2.85, 30.82], [5.84, 0.7, 30.53], [2.28, 0.79, 30.51], [5.21, 6.34, 29.57], [2.91, 6.41, 29.5], [2.21, 4.29, 29.12], [5.84, 4.15, 29.07], [5.2, 0.21, 28.39], [2.95, 0.1, 28.39], [2.27, 7.77, 28.0], [0.14, 7.77, 27.96], [3.06, 3.47, 27.18], [5.2, 3.49, 27.1], [5.74, 1.52, 26.64], [2.07, 1.48, 26.86], [2.9, 7.25, 26.02], [5.06, 6.73, 26.22], [5.78, 4.75, 25.46], [2.03, 5.17, 26.14]], "largest_force_eV_per_A": 0.014}, "run_times": ["structure search with the learned potential PET-MAD and D3 (100 atoms): 308 s on 16 vCPUs (AMD EPYC).", "r²SCAN+rVV10 potentials and edges of a bulk crystal in our DFT code, 2 runs (6 to 16 atoms): 6 to 27 s each on 16 vCPUs (AMD EPYC).", "HSE06 band edges of a bulk crystal in our DFT code, 2 runs (6 to 16 atoms): 11 to 15 s each on 16 vCPUs (AMD EPYC).", "r²SCAN+rVV10 relaxation of a slab in our DFT code, 3 runs (36 to 100 atoms): 45 to 160 s each on 16 vCPUs (AMD EPYC, Intel Xeon).", "r²SCAN+rVV10 single point of a slab in our DFT code, 3 runs (36 to 100 atoms): 17 to 93 s each on 16 vCPUs (AMD EPYC, Intel Xeon)."]}